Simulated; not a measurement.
{"material": "Cmcm ScGe(010) on R-3m RbNdS₂(10-14)", "family": "metals on semiconductors and insulators", "design": {"substrate": "RbNdS2", "film": "ScGe", "fit": 1}, "method": "One abrupt interface between two stoichiometric slabs in vacuum, at 0 K, with the film strained to the substrate. Indices are on the axes of each space group's standard setting. Each crystal was relaxed beforehand in r²SCAN+rVV10 in VASP. The learned potential PET-MAD ranked its faces and endings, and with D3 chose the arrangement, and but for magnetic metals and some other magnets set the film's thinning and inner displacements and each slab's far face, which DFT holds as they are. r²SCAN+rVV10 in our DFT code (PAW, 480 eV, dipole correction) relaxed up to 6 Å on each side of the interface, and the same atoms of each slab alone, for up to three pairs of endings. The values are those of the pair with the highest work of separation less the cost of its two cuts, which is the potential's less what the bare slabs gain in DFT. Band edges are those of the unstrained bulk crystals in HSE06, plus any spin–orbit shift from r²SCAN in VASP, lined up by the atoms' potentials in each slab's middle, and followed to the interface along any field there.", "check_against_measurements": {"summary": "The barriers were compared with published measurements on 249 pairs, whatever face was measured and with a pair's two barriers related by its measured gap, and were 0.45 eV off for electrons and 0.53 for holes (root mean square), with the largest misses on wide gaps. Their differences between two substrates under one metal beat predicting none, though for electrons only narrowly without the gaps of over 5 eV, but those between two metals on one substrate didn't: they were 0.44 eV off against 0.38, though 70% of those measured at 0.2 eV or more had the right sign. The works were compared with those of 62 pairs, mostly from liquid drops on ceramics or glass and then raised by 28% (the median by which the solid metals' calculated surface energies exceed their liquids' measured surface tensions), and were 0.76 J/m² too high on average, most of all on nitrides, SiC and diamond, and their differences were worse than predicting none (1.04 against 0.54 J/m²). The dipole is unchecked. Where two metals' barriers were calculated to differ by 0.65 eV or more, the measured difference was typically a third of that, so a ranking of metals is the calculation's, and may not hold in real contacts. The 25 electron barriers that were calculated at 0.6 eV or less, with 1.5 eV or more for holes, were 0.5 eV too low on average. About a fifth of the library was added after this comparison: most of its magnets, ordered alloys and semimetals, every crystal of over 24 atoms, and those with Pr, Nd or a noble gas. Eleven electron barriers with those metals, seven of them Cr's, were then 0.77 eV off, or 0.43 without Cr on BN, which was 2.2 eV too low. Three more were stopped unfinished.", "properties": {"electron barrier": {"bar": "missed, with an error in a change of substrate of 0.63 eV, against a bar of 0.40 and 1.31 for predicting no change", "least_change_taken_as_resolved": "0.65 eV"}, "hole barrier": {"bar": "missed, with an error in a change of substrate of 0.80 eV, against a bar of 0.40 and 1.71 for predicting no change", "least_change_taken_as_resolved": "0.8 eV"}}, "failed": {"a barrier's change between two metals on one substrate": "an error of 0.44 eV, against a bar of 0.40 and 0.38 for predicting no change", "work of separation": "an error in a change of 1.04 J/m², against a bar of 0.45 and 0.54 for predicting no change"}}, "known_limit": "Against measurements of liquid metals on crystals with a gap, this method's works of separation did worse than predicting no change. They are those of ideal, clean faces, and can be many times the measured ones, above all on diamond, SiC and nitrides.", "warnings": ["The 4f electrons of Nd are held in the core, as for a trivalent atom, by pslibrary's PAW files with an added f projector that was set by agreement with VASP.", "In real RbNdS₂, 4f levels can lie inside this gap, which may then be narrower, and neither code has them.", "Nothing tests how far the two crystals would react in time, or whether this interface could be grown. Other faces, endings or oxygen contents can give very different values."], "caution": "Some of these results are doubtful; see the notes after them.", "substrate": {"formula": "RbNdS2", "space_group": "R-3m", "lattice_lengths_A": [4.196, 4.196, 22.913], "face": "(10-14)", "cells_in_the_ending": 1, "outer_planes_before_relaxing": "RbNdS, S at 0.4 Å", "on_the_relaxed_bare_face": "each element's outermost atom lies at a depth of 0.0 Å for Rb, 0.1 Å for S and 0.4 Å for Nd", "hse06_gap_eV": 3.08, "r2scan_rvv10_gap_without_spin_orbit_coupling_eV": 2.53, "spin_orbit_coupling_included": true, "bare_ionisation_energy_eV": 5.21, "bare_electron_affinity_eV": 2.13}, "film": {"formula": "ScGe", "space_group": "Cmcm", "lattice_lengths_A": [4.009, 10.064, 3.758], "face": "(010)", "cells_in_the_ending": 1, "outer_planes_before_relaxing": "Sc, Ge at 0.5 Å, Ge at 2.3 Å, Sc at 2.7 Å", "on_the_relaxed_bare_face": "each element's outermost atom lies at a depth of 0.0 Å for Sc and 0.2 Å for Ge", "note": "The lattice lengths are the unstrained crystal's, and the bare levels the strained film's.", "bare_work_function_eV": 2.91}, "fit": "5 cells of ScGe(010) on 2 of RbNdS₂(10-14), with [10-2] along [1-210], in 75.9 Å² and 108 atoms; the film is strained by +3.6% and −2.7% in the plane and +0.1% along its normal", "values": {"electron_barrier_eV": 0.27, "hole_barrier_eV": 2.81, "work_of_separation_J_per_m2": 0.75, "shortest_distance_across_A": 2.64, "interface_dipole_eV": 0.51}, "standard_errors": {"electron_barrier_eV": 0.2, "hole_barrier_eV": 0.2, "interface_dipole_eV": 0.2}, "definitions": {"electron_barrier_eV": "The substrate's conduction edge less the Fermi level.", "hole_barrier_eV": "The Fermi level less the substrate's valence edge.", "work_of_separation_J_per_m2": "The energy to part the interface into two relaxed slabs, with the film still strained.", "shortest_distance_across_A": "The shortest distance between an atom of the substrate and one of the film.", "interface_dipole_eV": "How far joining raises the film's levels against the substrate's, from where a common vacuum level puts them.", "standard_errors": "Rough allowances for tied endings, a field in a slab, charge in r²SCAN's bands or a semimetal's gap on the k-mesh. They aren't statistical, and leave out the method's own error."}, "search": ["the learned potential PET-MAD, with D3's dispersion, relaxed 32 placings, and has a work of separation of 0.81 J/m² for this one", "RbNdS₂ ends, before relaxing and in one cell of its face, in RbNdS, S at 0.4 Å", "ScGe ends, before relaxing and in one cell of its face, in Sc, Ge at 0.5 Å, Ge at 2.3 Å, Sc at 2.7 Å", "the potential has no spin, and was given La in place of Nd"], "other_endings": [], "bonding": "shortest distance across 2.64 Å (Sc–S, the film's atom first); contacts within 1.17 times their covalent radii and 0.7 Å of both atoms' shortest: Sc–S 5.3 per nm² at 2.64–3.13 Å, Ge–Nd 2.6 per nm² at 3.10–3.69 Å, Sc–Rb 2.6 per nm² at 3.17–3.60 Å, Sc–Nd 1.3 per nm² at 3.50 Å, Ge–Rb 2.6 per nm² at 3.78–3.81 Å", "structure": {"cell_A": [[8.392, 0.0, 0.0], [0.0, 9.045, 0.0], [0.0, 0.0, 44.8]], "symbols": "S Rb Nd S S Rb Nd S S Rb Nd S S Rb Nd S S Rb Nd S S Rb Nd S S Rb Nd S S Rb Nd S S Rb Nd S S Rb Nd S S Rb Nd S S Rb Nd S Sc Ge Ge Sc Sc Ge Ge Sc Sc Ge Ge Sc Sc Ge Ge Sc Sc Ge Ge Sc Sc Ge Ge Sc Sc Ge Ge Sc Sc Ge Ge Sc Sc Ge Ge Sc Sc Ge Ge Sc Sc Ge Ge Sc Sc Ge Ge Sc Sc Ge Ge Sc Sc Ge Ge Sc Sc Ge Ge Sc", "substrate_atoms": 48, "positions_from_the_learned_potential_A": [[0.0, 1.72, 6.87], [2.1, 8.16, 6.88], [2.1, 3.55, 7.18], [4.2, 5.56, 7.23], [2.1, 3.72, 9.98], [4.2, 1.15, 10.13], [4.19, 5.73, 10.11], [2.1, 7.67, 10.31], [0.0, 5.79, 13.05], [2.1, 3.21, 13.25], [2.1, 7.73, 13.25], [4.2, 0.62, 13.46], [2.1, 7.74, 16.12], [4.2, 5.15, 16.32], [4.2, 0.63, 16.32], [2.1, 2.57, 16.53], [0.01, 0.69, 19.29], [2.11, 7.17, 19.39], [2.1, 2.66, 19.42], [4.2, 4.61, 19.6], [2.11, 2.82, 22.58], [0.05, 0.15, 22.43], [4.24, 4.74, 22.49], [2.27, 6.76, 22.74], [4.2, 1.72, 6.87], [6.3, 8.16, 6.88], [6.29, 3.55, 7.18], [0.0, 5.56, 7.23], [6.29, 3.72, 9.98], [0.0, 1.15, 10.13], [8.39, 5.73, 10.11], [6.29, 7.67, 10.31], [4.2, 5.79, 13.05], [6.29, 3.21, 13.25], [6.29, 7.73, 13.25], [8.39, 0.62, 13.46], [6.29, 7.74, 16.12], [8.39, 5.15, 16.32], [8.39, 0.63, 16.32], [6.29, 2.57, 16.53], [4.18, 0.69, 19.24], [6.29, 7.17, 19.41], [6.28, 2.63, 19.43], [8.39, 4.62, 19.68], [6.21, 2.63, 22.47], [4.22, 0.17, 22.33], [0.02, 4.71, 22.52], [6.38, 6.59, 22.79], [0.02, 4.76, 37.93], [2.53, 5.66, 37.7], [0.85, 6.56, 35.8], [3.37, 7.47, 35.32], [0.85, 6.56, 33.06], [1.69, 3.85, 32.58], [1.69, 8.37, 30.78], [2.54, 5.66, 30.29], [0.03, 4.73, 28.06], [2.52, 5.61, 27.53], [0.78, 6.5, 25.79], [3.27, 7.33, 25.2], [1.69, 8.38, 37.93], [4.21, 0.24, 37.7], [2.53, 1.14, 35.8], [5.05, 2.04, 35.32], [2.53, 1.14, 33.06], [3.37, 7.47, 32.58], [3.37, 2.94, 30.78], [4.21, 0.23, 30.29], [1.72, 8.33, 28.05], [4.23, 0.22, 27.53], [2.66, 1.02, 25.66], [5.2, 2.13, 25.17], [3.37, 2.95, 37.93], [5.89, 3.85, 37.7], [4.21, 4.75, 35.8], [6.73, 5.66, 35.32], [4.21, 4.75, 33.06], [5.05, 2.04, 32.58], [5.05, 6.56, 30.78], [5.89, 3.85, 30.29], [3.43, 2.92, 27.99], [5.92, 3.88, 27.52], [4.24, 4.72, 25.65], [6.64, 5.83, 25.31], [5.05, 6.57, 37.93], [7.57, 7.47, 37.7], [5.89, 8.37, 35.8], [0.02, 0.23, 35.32], [5.89, 8.37, 33.06], [6.73, 5.66, 32.58], [6.73, 1.13, 30.78], [7.57, 7.47, 30.29], [5.02, 6.56, 28.01], [7.56, 7.45, 27.6], [5.82, 8.46, 25.7], [0.04, 0.24, 25.63], [6.73, 1.14, 37.93], [0.85, 2.05, 37.7], [7.57, 2.95, 35.8], [1.69, 3.85, 35.32], [7.57, 2.94, 33.06], [0.02, 0.23, 32.58], [0.02, 4.75, 30.78], [0.86, 2.04, 30.29], [6.73, 1.19, 28.04], [0.88, 2.06, 27.58], [7.67, 3.02, 25.67], [1.84, 3.62, 25.27]], "relaxed_positions_A": [[0.0, 1.72, 6.87], [2.1, 8.16, 6.88], [2.1, 3.55, 7.18], [4.2, 5.56, 7.23], [2.1, 3.72, 9.98], [4.2, 1.15, 10.13], [4.19, 5.73, 10.11], [2.1, 7.67, 10.31], [0.0, 5.79, 13.05], [2.1, 3.21, 13.25], [2.1, 7.73, 13.25], [4.2, 0.62, 13.46], [2.1, 7.74, 16.12], [4.2, 5.15, 16.32], [4.2, 0.63, 16.32], [2.1, 2.57, 16.53], [0.02, 0.69, 19.21], [2.12, 7.14, 19.37], [2.12, 2.63, 19.4], [4.21, 4.56, 19.56], [2.11, 2.8, 22.43], [0.06, 0.14, 22.4], [4.25, 4.66, 22.44], [2.31, 6.69, 22.61], [4.2, 1.72, 6.87], [6.3, 8.16, 6.88], [6.29, 3.55, 7.18], [0.0, 5.56, 7.23], [6.29, 3.72, 9.98], [0.0, 1.15, 10.13], [8.39, 5.73, 10.11], [6.29, 7.67, 10.31], [4.2, 5.79, 13.05], [6.29, 3.21, 13.25], [6.29, 7.73, 13.25], [8.39, 0.62, 13.46], [6.29, 7.74, 16.12], [8.39, 5.15, 16.32], [8.39, 0.63, 16.32], [6.29, 2.57, 16.53], [4.19, 0.69, 19.17], [6.29, 7.15, 19.41], [6.29, 2.62, 19.41], [8.4, 4.56, 19.6], [6.25, 2.61, 22.3], [4.26, 0.13, 22.29], [0.03, 4.64, 22.37], [6.4, 6.48, 22.7], [0.01, 4.72, 37.89], [2.52, 5.63, 37.65], [0.84, 6.53, 35.75], [3.36, 7.43, 35.27], [0.84, 6.52, 33.01], [1.68, 3.81, 32.53], [1.68, 8.33, 30.73], [2.53, 5.62, 30.25], [0.01, 4.7, 27.99], [2.52, 5.57, 27.45], [0.77, 6.47, 25.68], [3.24, 7.29, 25.12], [1.68, 8.34, 37.89], [4.2, 0.2, 37.65], [2.52, 1.1, 35.75], [5.04, 2.0, 35.27], [2.52, 1.1, 33.01], [3.36, 7.43, 32.53], [3.36, 2.91, 30.73], [4.2, 0.19, 30.25], [1.72, 8.28, 27.99], [4.22, 0.19, 27.5], [2.63, 0.98, 25.62], [5.18, 2.06, 25.18], [3.36, 2.91, 37.89], [5.88, 3.82, 37.65], [4.2, 4.72, 35.75], [6.72, 5.62, 35.27], [4.2, 4.72, 33.01], [5.04, 2.0, 32.53], [5.04, 6.52, 30.73], [5.88, 3.81, 30.25], [3.42, 2.88, 27.93], [5.9, 3.85, 27.47], [4.22, 4.68, 25.54], [6.65, 5.78, 25.23], [5.04, 6.53, 37.89], [7.56, 7.43, 37.65], [5.88, 8.33, 35.75], [0.01, 0.19, 35.27], [5.88, 8.33, 33.01], [6.72, 5.62, 32.53], [6.72, 1.1, 30.73], [7.56, 7.43, 30.25], [5.0, 6.53, 27.94], [7.56, 7.41, 27.56], [5.81, 8.4, 25.65], [0.02, 0.19, 25.57], [6.72, 1.1, 37.89], [0.84, 2.01, 37.65], [7.56, 2.91, 35.75], [1.68, 3.81, 35.27], [7.56, 2.91, 33.01], [0.01, 0.19, 32.53], [0.01, 4.71, 30.73], [0.85, 2.0, 30.25], [6.7, 1.17, 27.99], [0.87, 2.01, 27.54], [7.66, 2.96, 25.57], [1.81, 3.59, 25.2]], "largest_force_eV_per_A": 0.037}, "notes_on_the_results": {"warnings": ["The Fermi level has reached r²SCAN's own conduction band, whose carriers hold it back, so the barriers are less sure. The edges are read just behind the relaxed atoms."]}, "run_times": ["structure search with the learned potential PET-MAD and D3 (108 atoms): 99 s on 16 vCPUs (AMD EPYC).", "r²SCAN+rVV10 potentials and edges of a bulk crystal in our DFT code (4 atoms): 6 s on 16 vCPUs (AMD EPYC).", "HSE06 band edges of a bulk crystal in our DFT code (4 atoms): 14 s on 16 vCPUs (AMD EPYC).", "r²SCAN+rVV10 relaxation of a slab in our DFT code, 3 runs (48 to 108 atoms): 39 to 225 s each on 16 vCPUs (Intel Xeon).", "r²SCAN+rVV10 single point of a slab in our DFT code, 3 runs (48 to 108 atoms): 51 to 334 s each on 16 vCPUs (Intel Xeon)."]}